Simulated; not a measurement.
{"formula": "Fr2BaZn3F12", "space_group": "R-3m", "property": "Bader charges", "method": {"name": "r²SCAN, with Bader's analysis of the density", "program": "our DFT code", "known_error": "In our tests on over 100 crystals, our DFT code's and VASP's mean charges of an element differed by 0.01 e in the median, and by about 0.3 e at most, in perchlorates, where our DFT code's match a calculation with all the electrons."}, "notes": ["A Bader charge is not an oxidation state: in a salt it's usually smaller, and in an alloy it also counts how the atoms share the space.", "Our own script averages the atoms' charges, and gives any maximum of the density on a bond between two like atoms of a non-metal or metalloid to those atoms.", "Electrons between the atoms, as in an electride, count as an atom's unless the density has a maximum there.", "The values leave out spin–orbit coupling.", "The remaining notes are on the crystal's structure and ground state.", "Nearly all the compounds of Fr from which the hull is built are copies of like elements' compounds, so a missing competing phase is likelier than usual.", "Without a U, r²SCAN can turn an insulating oxide or halide with moments into a metal.", "r²SCAN can give a metal moments that are too large, or that the real one lacks, and can choose the wrong order."], "caution": "The crystal's structure or ground state is in some doubt; see the notes after the results.", "structure": {"cell": {"a": 7.621, "c": 18.004}, "sites": [["Fr", "6c", 0, 0, 0.3919], ["Ba", "3a", 0, 0, 0], ["Zn", "9d", 0.5, 0, 0.5], ["F", "18h", 0.1233, 0.8767, 0.1512], ["F", "18h", 0.1513, 0.8487, 0.7293]], "relaxed_in": "r²SCAN", "starting_structure": "a guess, made by putting other elements into another crystal's structure, with its cell estimated from like compounds, by learned potentials and a fit to DFT's volumes"}, "values": {"mean_charges_e": {"Fr": 0.97, "Ba": 1.75, "Zn": 1.68, "F": -0.73}, "mean_basin_volumes_Å3": {"Fr": 38.8, "Ba": 23.5, "Zn": 7.6, "F": 14.8}}, "ground_state": {"method": "r²SCAN", "program": "our DFT code", "energy_above_hull_meV_per_atom": 0, "magnetic_order": "ferromagnetic", "kind_of_order_is_decided_in_this_method": false}, "notes_on_the_results": {"notes": ["The remaining notes are on the crystal's structure and ground state.", "The magnetic order is undecided, since the lowest states are too close to rank with confidence.", "The ground state's Fermi level lies about 0.3 eV below a gap of about 5.9 eV, with 2 holes between them for every 18 atoms."]}, "run_times": {"this_property": ["Our DFT code, r²SCAN single point with Bader charges (18 atoms, 400 k-points, spin-polarised): 77 s on 16 vCPUs (Intel Xeon)."]}}